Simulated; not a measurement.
{"series": "Wet etching by OH⁻, with 3 further water molecules: Si–H, with H or NH₂ on the centre", "what_changes": "the number of NH₂ groups on the centre", "about": "These values are gathered from the members' own records, and the series may have further members that aren't given here. A pair of members is compared in the methods that have both. The methods disagree on it if two put it in opposite orders, each by more than any stated margin, and it's otherwise too close to tell if one is within that margin. Signs are counted likewise. A percentage is null where the mean size is within the margin. Agreement between methods doesn't show that they're right.", "quantities": [{"quantity": "the free-energy barrier at 25 °C, in kJ/mol, as the largest rise from the separate reactants, their complex or an intermediate", "methods_and_checks": ["Each cluster is a free molecule, whose name gives the bond that breaks after a dash, or as atoms 1 and 2 of its SMILES, and one step's rate isn't a film's etch rate. The functionals' values are def2-TZVPD single points by PySCF 2.15.1, in SMD water unless another continuum is named, on B3LYP-D4's structures, which a learned potential proposed, and with B3LYP-D4's vibrations. Any CCSD(T) is Psi4 1.11's DLPNO, with MP2's correction to the basis limit and ωB97M-V's solvation. The separate reactants are the cluster alone, and the etchant with its waters, each at 1 mol/L but for water, which is pure. Every method's barrier is along the path whose top is the lowest found by ωB97M-V, though it may start from a minimum beside that path, and every method's highest free energy is on that same path, which needn't be the lowest by the other methods. These calculations missed their check against measurements. ωB97M-V's barriers are 13 kJ/mol (17%) off on average for molecules in water, and order 49 of 53 clearly different pairs rightly, but its differences are about as far off as the measured ones are large. Against films' etch rates it's 27 kJ/mol (30%) off for Si, Ge and their compounds, and 44 (54%) too low for metals' oxides. It orders only 24 of 35 clear pairs of films rightly, and wrongly makes nitride faster than silica in dilute HF, and Ge slower than Si in H₂O₂.", "Water's own path also runs in such a bath, so a barrier above water's doesn't mean that this etchant slows the step."], "members": [{"member": "SiH₃–H", "note": "Associative.", "ωB97M-V": 65.7, "PBE0-D3(BJ)": 63.9, "r²SCAN-D4": 60.7, "LC-ωPBE-D3(BJ)": 72.5, "CCSD(T)": 73.6, "ωB97M-V in C-PCM": 63.8}, {"member": "SiH₂(NH₂)–H", "note": "Associative.", "ωB97M-V": 45.0, "PBE0-D3(BJ)": 44.7, "r²SCAN-D4": 40.7, "LC-ωPBE-D3(BJ)": 49.2, "CCSD(T)": 49.8, "ωB97M-V in C-PCM": 44.4}, {"member": "SiH(NH₂)₂–H", "note": "Associative.", "ωB97M-V": 58.1, "PBE0-D3(BJ)": 55.6, "r²SCAN-D4": 48.6, "LC-ωPBE-D3(BJ)": 62.2, "CCSD(T)": 62.7, "ωB97M-V in C-PCM": 60.8}, {"member": "Si(NH₂)₃–H", "note": "Associative.", "ωB97M-V": 63.8, "PBE0-D3(BJ)": 62.5, "r²SCAN-D4": 55.2, "LC-ωPBE-D3(BJ)": 67.7, "CCSD(T)": 67.9, "ωB97M-V in C-PCM": 66.2}], "agreement": {"margin": 4.0, "all methods": {"on_each_member's_sign": {"agree": 4, "disagree": 0}, "on_each_pair's_order": {"agree": 4, "disagree": 0, "too_close_to_tell": 2}}, "PBE0-D3(BJ) against ωB97M-V": {"on_each_member's_sign": {"agree": 4, "disagree": 0}, "on_each_pair's_order": {"agree": 5, "disagree": 0, "too_close_to_tell": 1}, "mean_difference": -1.47, "mean_absolute_difference_as_percent_of_the_mean_size": 2.5, "mean_absolute_difference_in_changes_between_members_as_percent_of_their_mean_size": 10.5}, "r²SCAN-D4 against ωB97M-V": {"on_each_member's_sign": {"agree": 4, "disagree": 0}, "on_each_pair's_order": {"agree": 5, "disagree": 0, "too_close_to_tell": 1}, "mean_difference": -6.85, "mean_absolute_difference_as_percent_of_the_mean_size": 11.8, "mean_absolute_difference_in_changes_between_members_as_percent_of_their_mean_size": 28.3}, "LC-ωPBE-D3(BJ) against ωB97M-V": {"on_each_member's_sign": {"agree": 4, "disagree": 0}, "on_each_pair's_order": {"agree": 5, "disagree": 0, "too_close_to_tell": 1}, "mean_difference": 4.75, "mean_absolute_difference_as_percent_of_the_mean_size": 8.2, "mean_absolute_difference_in_changes_between_members_as_percent_of_their_mean_size": 13.0}, "CCSD(T) against ωB97M-V": {"on_each_member's_sign": {"agree": 4, "disagree": 0}, "on_each_pair's_order": {"agree": 5, "disagree": 0, "too_close_to_tell": 1}, "mean_difference": 5.35, "mean_absolute_difference_as_percent_of_the_mean_size": 9.2, "mean_absolute_difference_in_changes_between_members_as_percent_of_their_mean_size": 17.1}, "ωB97M-V in C-PCM against ωB97M-V": {"on_each_member's_sign": {"agree": 4, "disagree": 0}, "on_each_pair's_order": {"agree": 4, "disagree": 0, "too_close_to_tell": 2}, "mean_difference": 0.65, "mean_absolute_difference_as_percent_of_the_mean_size": 3.3, "mean_absolute_difference_in_changes_between_members_as_percent_of_their_mean_size": 24.8}}}, {"quantity": "the path's highest free energy above the separate reactants at 25 °C, in kJ/mol", "methods_and_checks": ["Each cluster is a free molecule, whose name gives the bond that breaks after a dash, or as atoms 1 and 2 of its SMILES, and one step's rate isn't a film's etch rate. The functionals' values are def2-TZVPD single points by PySCF 2.15.1, in SMD water unless another continuum is named, on B3LYP-D4's structures, which a learned potential proposed, and with B3LYP-D4's vibrations. Any CCSD(T) is Psi4 1.11's DLPNO, with MP2's correction to the basis limit and ωB97M-V's solvation. The separate reactants are the cluster alone, and the etchant with its waters, each at 1 mol/L but for water, which is pure. Every method's barrier is along the path whose top is the lowest found by ωB97M-V, though it may start from a minimum beside that path, and every method's highest free energy is on that same path, which needn't be the lowest by the other methods. These calculations missed their check against measurements. ωB97M-V's barriers are 13 kJ/mol (17%) off on average for molecules in water, and order 49 of 53 clearly different pairs rightly, but its differences are about as far off as the measured ones are large. Against films' etch rates it's 27 kJ/mol (30%) off for Si, Ge and their compounds, and 44 (54%) too low for metals' oxides. It orders only 24 of 35 clear pairs of films rightly, and wrongly makes nitride faster than silica in dilute HF, and Ge slower than Si in H₂O₂.", "Water's own path also runs in such a bath, so a barrier above water's doesn't mean that this etchant slows the step."], "members": [{"member": "SiH₃–H", "ωB97M-V": 65.7, "PBE0-D3(BJ)": 63.9, "r²SCAN-D4": 60.7, "LC-ωPBE-D3(BJ)": 72.5, "CCSD(T)": 73.6, "ωB97M-V in C-PCM": 63.8}, {"member": "SiH₂(NH₂)–H", "ωB97M-V": 45.0, "PBE0-D3(BJ)": 44.7, "r²SCAN-D4": 40.7, "LC-ωPBE-D3(BJ)": 49.2, "CCSD(T)": 49.8, "ωB97M-V in C-PCM": 44.4}, {"member": "SiH(NH₂)₂–H", "ωB97M-V": 58.1, "PBE0-D3(BJ)": 55.6, "r²SCAN-D4": 48.6, "LC-ωPBE-D3(BJ)": 62.2, "CCSD(T)": 62.7, "ωB97M-V in C-PCM": 60.8}, {"member": "Si(NH₂)₃–H", "ωB97M-V": 63.8, "PBE0-D3(BJ)": 62.5, "r²SCAN-D4": 55.2, "LC-ωPBE-D3(BJ)": 67.7, "CCSD(T)": 67.9, "ωB97M-V in C-PCM": 66.2}], "agreement": {"margin": 4.0, "all methods": {"on_each_member's_sign": {"agree": 4, "disagree": 0}, "on_each_pair's_order": {"agree": 4, "disagree": 0, "too_close_to_tell": 2}}, "PBE0-D3(BJ) against ωB97M-V": {"on_each_member's_sign": {"agree": 4, "disagree": 0}, "on_each_pair's_order": {"agree": 5, "disagree": 0, "too_close_to_tell": 1}, "mean_difference": -1.47, "mean_absolute_difference_as_percent_of_the_mean_size": 2.5, "mean_absolute_difference_in_changes_between_members_as_percent_of_their_mean_size": 10.5}, "r²SCAN-D4 against ωB97M-V": {"on_each_member's_sign": {"agree": 4, "disagree": 0}, "on_each_pair's_order": {"agree": 5, "disagree": 0, "too_close_to_tell": 1}, "mean_difference": -6.85, "mean_absolute_difference_as_percent_of_the_mean_size": 11.8, "mean_absolute_difference_in_changes_between_members_as_percent_of_their_mean_size": 28.3}, "LC-ωPBE-D3(BJ) against ωB97M-V": {"on_each_member's_sign": {"agree": 4, "disagree": 0}, "on_each_pair's_order": {"agree": 5, "disagree": 0, "too_close_to_tell": 1}, "mean_difference": 4.75, "mean_absolute_difference_as_percent_of_the_mean_size": 8.2, "mean_absolute_difference_in_changes_between_members_as_percent_of_their_mean_size": 13.0}, "CCSD(T) against ωB97M-V": {"on_each_member's_sign": {"agree": 4, "disagree": 0}, "on_each_pair's_order": {"agree": 5, "disagree": 0, "too_close_to_tell": 1}, "mean_difference": 5.35, "mean_absolute_difference_as_percent_of_the_mean_size": 9.2, "mean_absolute_difference_in_changes_between_members_as_percent_of_their_mean_size": 17.1}, "ωB97M-V in C-PCM against ωB97M-V": {"on_each_member's_sign": {"agree": 4, "disagree": 0}, "on_each_pair's_order": {"agree": 4, "disagree": 0, "too_close_to_tell": 2}, "mean_difference": 0.65, "mean_absolute_difference_as_percent_of_the_mean_size": 3.3, "mean_absolute_difference_in_changes_between_members_as_percent_of_their_mean_size": 24.8}}}]}